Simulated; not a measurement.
{"formula": "TlGdSiSe4", "space_group": "P2_1", "property": "orbital make-up of the electronic states", "method": {"name": "r²SCAN+rVV10, with Löwdin's projections of the states", "program": "our DFT code", "known_error": "In our tests on 61 crystals, our DFT code and VASP agreed within 0.05 eV on a centre and 1 point on a share nine times in ten, but another choice of orbitals often changes a share by 10 to 60% of itself, and typically moves a centre by 0.1 eV, or by 0.3 for an early metal's d and 0.7 for a metal's p."}, "notes": ["Our DFT code projects the states on free atoms' orbitals, made orthogonal by Löwdin's method, and our own script averages over energy, so counts and shares are approximate.", "A shell's centre is the mean energy of the middle 80% of its filled states, over all its element's atoms, and its marks are the means around their 10% and 90% points. Its count includes its share of the bonds, so a formally empty shell has one too.", "r²SCAN puts Gd's filled 4f states about 3 eV too high, and its empty ones too low.", "Energies are from the valence-band top, and states are counted down to −12 eV, or −17 for Tl 6s, Tl 6p, Gd 5d, Si 3p and Se 4p. A shell may have gaps between its marks, so its centre is a mean and needn't be a level. Weight in a distant band can pull a mark far out, and the centre too.", "The shares of the highest filled and the lowest empty state are means over any states that are degenerate with them. Those within 0.3 eV can differ, since a flatter band nearby can outweigh that state.", "The rest of the states lies in shells that aren't named, such as most elements' outer s, or in no orbital, as between the atoms. Most metals' empty p shells aren't projected on, so their neighbours' counts and shares take in part of that weight.", "The d shell of Gd is wide enough to take in part of the neighbours' states, so its weight in the filled states can be too high.", "These states are calculated without spin–orbit coupling, which would split Gd 4f, Se 4p and Tl 6p.", "The remaining notes are on the crystal's structure and ground state.", "The gap in r²SCAN+rVV10 is typically 20 to 30% too narrow, by our tests.", "With spin–orbit coupling a gap in r²SCAN+rVV10 is usually too narrow, so it needn't be nearer the real one than the gap without.", "r²SCAN+rVV10 can choose the wrong magnetic order, or give one to a crystal that really has none."], "caution": "The crystal's structure or ground state is in some doubt; see the notes after the results.", "values": {"filled_shells": {"Tl 6s": {"electrons_per_atom": 1.9, "centre_eV": -4.06, "lower_mark_eV": -5.4, "upper_mark_eV": -0.9}, "Tl 6p": {"electrons_per_atom": 0.9, "centre_eV": null, "lower_mark_eV": null, "upper_mark_eV": -0.8}, "Gd 5d": {"electrons_per_atom": 1.8, "centre_eV": null, "lower_mark_eV": null, "upper_mark_eV": -0.7}, "Gd 4f": {"electrons_per_atom": 7.1, "centre_eV": -4.66, "lower_mark_eV": -4.7, "upper_mark_eV": -4.6}, "Si 3p": {"electrons_per_atom": 2.3, "centre_eV": null, "lower_mark_eV": null, "upper_mark_eV": -2.4}, "Se 4p": {"electrons_per_atom": 4.5, "centre_eV": -1.94, "lower_mark_eV": -4.8, "upper_mark_eV": -0.4}}, "shares_within_0.3_eV_of_the_valence_band_top_percent": {"Se 4p": 86, "Tl 6s": 6, "Gd 5d": 3, "Tl 6p": 1, "Gd 4f": 1, "Si 3p": 1, "the rest": 2}, "shares_within_0.3_eV_of_the_conduction_band_bottom_percent": {"Gd 4f": 92, "Gd 5d": 2, "Se 4p": 1, "Tl 6p": 1, "the rest": 2}, "shares_of_the_highest_filled_state_percent": {"Se 4p": 79, "Tl 6s": 14, "Gd 5d": 2, "Gd 4f": 1, "the rest": 3}, "shares_of_the_lowest_empty_state_percent": {"Gd 4f": 33, "Tl 6p": 28, "Gd 5d": 9, "Se 4p": 8, "Si 3p": 3, "the rest": 19}}, "structure": {"cell": {"a": 6.65, "b": 6.907, "c": 8.778, "beta": 108.32}, "sites": [["Tl", "2a", 0.2524, 0, 0.065], ["Gd", "2a", 0.2334, 0.9959, 0.5537], ["Si", "2a", 0.2153, 0.4606, 0.3182], ["Se", "2a", 0.0125, 0.732, 0.2863], ["Se", "2a", 0.0325, 0.7215, 0.7305], ["Se", "2a", 0.4107, 0.4581, 0.1509], ["Se", "2a", 0.4215, 0.4078, 0.5758]], "relaxed_in": "r²SCAN+rVV10", "starting_structure": "a guess, made by putting other elements into another crystal's structure, and relaxing or resizing it with learned potentials"}, "ground_state": {"method": "r²SCAN+rVV10", "program": "our DFT code", "energy_above_hull_meV_per_atom": 0, "magnetic_order": "antiferromagnetic", "kind_of_order_is_decided_in_this_method": false}, "notes_on_the_results": {"notes": ["Part of Tl 6p lies far down, among the s bands, which pull its lower mark down to −12.8 eV, and can pull its centre too, which comes out at −3.94 eV, so neither is given as a value.", "Part of Gd 5d lies far down, among the s bands, which pull its lower mark down to −11.4 eV, and can pull its centre too, which comes out at −2.95 eV, so neither is given as a value.", "Part of Si 3p lies far down, among the s bands, which pull its lower mark down to −12.4 eV, and can pull its centre too, which comes out at −5.82 eV, so neither is given as a value.", "The remaining notes are on the crystal's structure and ground state.", "The magnetic order is undecided, since the lowest states are too close to rank with confidence.", "The gap depends on the order: in r²SCAN+rVV10 and on the same k-points, another state, with a net moment of 7.0 μB per formula unit, has a gap that is 0.06 eV narrower."]}, "run_times": {"this_property": ["Our DFT code, r²SCAN+rVV10 single point with density of states (14 atoms, 48 k-points, 504-point k-mesh for the density of states, spin-polarised): 3.7 min on 16 vCPUs (AMD EPYC)."]}}